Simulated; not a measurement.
{"formula": "ReP2O7", "space_group": "P2_1", "property": "magnetic ground state among collinear orders", "method": {"name": "r²SCAN", "program": "dft", "known_error": "On insulators without a U in our tests, it told rightly whether a magnet has a net moment or is an antiferromagnet in 124 of 135, missed measured ordered moments by 0.4 μB on average, and gave an order to 9 of 22 that really have none. Its competing phases and elements may have used any of our builds. Put on one zero, their energies agreed within 0.13 meV per atom in nine of ten, but about one magnetic run in fifty ended in another state."}, "notes": ["The moments are spins alone, and a site's is that within a sphere whose radius is about 0.4 of its atom's shortest bond. That holds only a third to three quarters of a 4d or 5d ion's spin.", "A label such as O1 counts that element's sites, in the structure's order.", "The values with spin–orbit coupling rest on a further run, with no atom moved and the spins started along c. All the others leave it out.", "With spin–orbit coupling a gap in r²SCAN is usually too narrow, so it needn't be nearer the real one than the gap without.", "The magnetic orders were compared without spin–orbit coupling, which is strong on Re, and can change which is lowest."], "caution": "Some of these results are doubtful; see the notes after them.", "structure": {"cell": {"a": 4.882, "b": 8.102, "c": 7.049, "beta": 106.92}, "sites": [["Re", "2a", 0.2175, 0, 0.2286], ["P", "2a", 0.2265, 0.7351, 0.6072], ["P", "2a", 0.3943, 0.3137, 0.0069], ["O", "2a", 0.0384, 0.1896, 0.3331], ["O", "2a", 0.14, 0.8384, 0.4216], ["O", "2a", 0.165, 0.4452, 0.9596], ["O", "2a", 0.2775, 0.1401, 0.0109], ["O", "2a", 0.406, 0.5838, 0.5936], ["O", "2a", 0.4176, 0.8564, 0.7726], ["O", "2a", 0.4132, 0.8162, 0.1279]], "relaxed_in": "r²SCAN", "starting_structure": "a guess, made by putting other elements into another crystal's structure, and relaxing or resizing it with learned potentials"}, "values": {"magnetic_order": "antiferromagnetic", "kind_of_order_is_decided_in_this_method": true, "net_moment_μB_per_formula_unit": 0.0, "site_moments_μB": {"Re": [1.47, -1.47], "O1": [0.04, -0.04], "O2": [0.05, -0.05], "O3": [0.04, -0.04], "O4": [0.04, -0.04], "O5": [0.04, -0.04], "O7": [0.04, -0.04]}, "with_spin_orbit": {"sizes_of_spin_moments_μB": {"Re": 1.44}}, "without_it_on_the_same_k_points": {"sizes_of_spin_moments_μB": {"Re": 1.47}}, "list_of_orders": [{"order": "the ground state's order (spins opposed in all of the Re–Re pairs at 4.88 Å, all at 5.23 Å, all at 5.70 Å and all at 7.05 Å)", "energy_meV_per_magnetic_atom": -14.1}, {"order": "spins opposed in all of the Re–Re pairs at 4.88 Å, half at 5.23 Å, half at 5.70 Å and all at 7.05 Å", "energy_meV_per_magnetic_atom": -11.5}, {"order": "spins opposed in all of the Re–Re pairs at 4.88 Å, all at 5.23 Å, none at 5.70 Å and none at 7.05 Å", "energy_meV_per_magnetic_atom": -11.2}, {"order": "spins opposed in all of the Re–Re pairs at 4.88 Å, half at 5.23 Å, half at 5.70 Å and none at 7.05 Å", "energy_meV_per_magnetic_atom": -11.1}, {"order": "parallel spins", "energy_meV_per_magnetic_atom": 0}]}, "ground_state": {"method": "r²SCAN", "program": "dft", "energy_above_hull_meV_per_atom": 0}, "notes_on_the_results": {"notes": ["By their coarse meshes of k-points, the list's energies can be several meV off.", "Spins are opposed in all of the Re–Re pairs at 4.88 Å and in all at 5.23 Å. The spins form alternating (101) layers, 3.4 Å apart.", "This is the lowest state found from 13 collinear starts. The list's distances and energies, per Re, are from rougher runs with fewer k-points, on the structure relaxed from parallel spins. With the full k-points, and relaxed only where that promised a gain, this state lies 14.1 meV per Re below parallel spins. Relaxing this order promised next to no gain, so its structure is the one to which the parallel start relaxed. The list leaves out further states, from −11.1 up.", "The ground state's band edges weren't searched for again with spin–orbit coupling, so its gap with that may be too wide.", "Without a U, the gap in r²SCAN of a compound with moments on an open d shell can be several times too narrow."]}}